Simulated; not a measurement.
{"material": "P-6m2 MoP(10-11) on Pm-3m ScF₃(110)", "family": "metals on semiconductors and insulators", "design": {"substrate": "ScF3", "film": "MoP", "fit": 1}, "method": "One abrupt interface between two stoichiometric slabs in vacuum, at 0 K, with the film strained to the substrate. Indices are on the axes of each space group's standard setting. Each crystal was relaxed beforehand in r²SCAN+rVV10 in VASP. The learned potential PET-MAD ranked its faces and endings, and with D3 chose the arrangement, and but for magnetic metals and some other magnets set the film's thinning and inner displacements and each slab's far face, which DFT holds as they are. r²SCAN+rVV10 in our DFT code (PAW, 480 eV, dipole correction) relaxed up to 6 Å on each side of the interface, and the same atoms of each slab alone, for up to three pairs of endings. The values are those of the pair with the highest work of separation less the cost of its two cuts, which is the potential's less what the bare slabs gain in DFT. Band edges are those of the unstrained bulk crystals in HSE06, plus any spin–orbit shift from r²SCAN in VASP, lined up by the atoms' potentials in each slab's middle, and followed to the interface along any field there.", "check_against_measurements": {"summary": "The barriers were compared with published measurements on 249 pairs, whatever face was measured and with a pair's two barriers related by its measured gap, and were 0.45 eV off for electrons and 0.53 for holes (root mean square), with the largest misses on wide gaps. Their differences between two substrates under one metal beat predicting none, though for electrons only narrowly without the gaps of over 5 eV, but those between two metals on one substrate didn't: they were 0.44 eV off against 0.38, though 70% of those measured at 0.2 eV or more had the right sign. The works were compared with those of 62 pairs, mostly from liquid drops on ceramics or glass and then raised by 28% (the median by which the solid metals' calculated surface energies exceed their liquids' measured surface tensions), and were 0.76 J/m² too high on average, most of all on nitrides, SiC and diamond, and their differences were worse than predicting none (1.04 against 0.54 J/m²). The dipole is unchecked. Where two metals' barriers were calculated to differ by 0.65 eV or more, the measured difference was typically a third of that, so a ranking of metals is the calculation's, and may not hold in real contacts. The 25 electron barriers that were calculated at 0.6 eV or less, with 1.5 eV or more for holes, were 0.5 eV too low on average. About a fifth of the library was added after this comparison: most of its magnets, ordered alloys and semimetals, every crystal of over 24 atoms, and those with Pr, Nd or a noble gas. Eleven electron barriers with those metals, seven of them Cr's, were then 0.77 eV off, or 0.43 without Cr on BN, which was 2.2 eV too low. Three more were stopped unfinished.", "properties": {"electron barrier": {"bar": "missed, with an error in a change of substrate of 0.63 eV, against a bar of 0.40 and 1.31 for predicting no change", "least_change_taken_as_resolved": "0.65 eV"}, "hole barrier": {"bar": "missed, with an error in a change of substrate of 0.80 eV, against a bar of 0.40 and 1.71 for predicting no change", "least_change_taken_as_resolved": "0.8 eV"}}, "failed": {"a barrier's change between two metals on one substrate": "an error of 0.44 eV, against a bar of 0.40 and 0.38 for predicting no change", "work of separation": "an error in a change of 1.04 J/m², against a bar of 0.45 and 0.54 for predicting no change"}}, "known_limit": "Against measurements of liquid metals on crystals with a gap, this method's works of separation did worse than predicting no change. They are those of ideal, clean faces, and can be many times the measured ones, above all on diamond, SiC and nitrides.", "warnings": ["Nothing tests how far the two crystals would react in time, or whether this interface could be grown. Other faces, endings or oxygen contents can give very different values."], "caution": "Some of these results are doubtful; see the notes after them.", "substrate": {"formula": "ScF3", "space_group": "Pm-3m", "lattice_lengths_A": [4.032, 4.032, 4.032], "face": "(110)", "cells_in_the_ending": 1, "outer_planes_before_relaxing": "F, ScF at 1.4 Å, F₂ at 2.9 Å (the cut goes through a plane of F₂, and leaves it partly filled, with F)", "on_the_relaxed_bare_face": "each element's outermost atom lies at a depth of 0.0 Å for F and 1.7 Å for Sc", "hse06_gap_eV": 8.79, "r2scan_rvv10_gap_without_spin_orbit_coupling_eV": 6.98, "spin_orbit_coupling_included": false, "bare_ionisation_energy_eV": 12.64, "bare_electron_affinity_eV": 3.85}, "film": {"formula": "MoP", "space_group": "P-6m2", "lattice_lengths_A": [3.229, 3.229, 3.18], "face": "(10-11)", "cells_in_the_ending": 1, "outer_planes_before_relaxing": "Mo, P at 0.4 Å, Mo at 2.1 Å, P at 2.5 Å", "on_the_relaxed_bare_face": "each element's outermost atom lies at a depth of 0.0 Å for Mo and 0.1 Å for P", "note": "The lattice lengths are the unstrained crystal's, and the bare levels the strained film's.", "bare_work_function_eV": 4.23}, "fit": "7 cells of MoP(10-11) on 4 of ScF₃(110), with [10-1-2] along [001], in 91.9 Å² and 196 atoms; the film is strained by +0.9% and −4.8% in the plane and +1.3% along its normal", "values": {"electron_barrier_eV": 2.31, "hole_barrier_eV": 6.48, "work_of_separation_J_per_m2": 0.72, "shortest_distance_across_A": 2.1, "interface_dipole_eV": -1.93}, "standard_errors": {}, "definitions": {"electron_barrier_eV": "The substrate's conduction edge less the Fermi level.", "hole_barrier_eV": "The Fermi level less the substrate's valence edge.", "work_of_separation_J_per_m2": "The energy to part the interface into two relaxed slabs, with the film still strained.", "shortest_distance_across_A": "The shortest distance between an atom of the substrate and one of the film.", "interface_dipole_eV": "How far joining raises the film's levels against the substrate's, from where a common vacuum level puts them."}, "search": ["the learned potential PET-MAD, with D3's dispersion, relaxed 32 placings, and has a work of separation of 0.76 J/m² for this one", "ScF₃ ends, before relaxing and in one cell of its face, in F, ScF at 1.4 Å, F₂ at 2.9 Å (the cut goes through a plane of F₂, and leaves it partly filled, with F)", "MoP ends, before relaxing and in one cell of its face, in Mo, P at 0.4 Å, Mo at 2.1 Å, P at 2.5 Å"], "other_endings": [], "bonding": "shortest distance across 2.10 Å (Mo–F, the film's atom first); contacts within 1.17 times their covalent radii and 0.7 Å of both atoms' shortest: Mo–F 5.4 per nm² at 2.10–2.45 Å, Mo–Sc 2.2 per nm² at 3.19–3.49 Å", "structure": {"cell_A": [[-8.063, 0.0, 0.0], [-4.032, -11.403, 0.0], [0.0, 0.0, 46.08]], "symbols": "F Sc F F F Sc F F F Sc F F F Sc F F F Sc F F F Sc F F F Sc F F F Sc F F F Sc F F F Sc F F F Sc F F F Sc F F F Sc F F F Sc F F F Sc F F F Sc F F F Sc F F F Sc F F F Sc F F F Sc F F F Sc F F F Sc F F F Sc F F F Sc F F F Sc F F F Sc F F F Sc F F F Sc F F P Mo P Mo P Mo P Mo P Mo P Mo P Mo P Mo P Mo P Mo P Mo P Mo P Mo P Mo P Mo P Mo P Mo P Mo P Mo P Mo P Mo P Mo P Mo P Mo P Mo P Mo P Mo P Mo P Mo P Mo P Mo P Mo P Mo P Mo P Mo P Mo P Mo P Mo P Mo P Mo P Mo P Mo", "substrate_atoms": 112, "positions_from_the_learned_potential_A": [[-8.06, -4.98, 6.76], [-8.06, -5.69, 8.44], [-6.04, -5.94, 8.47], [-8.06, -1.62, 9.68], [-8.06, -4.32, 9.85], [-8.06, -2.85, 11.24], [-6.04, -2.85, 11.26], [-8.06, -4.28, 12.65], [-8.06, -1.43, 12.65], [-8.06, -5.7, 14.08], [-6.05, -5.7, 14.08], [-8.06, -1.43, 15.5], [-8.06, -4.28, 15.5], [-8.06, -2.85, 16.93], [-6.05, -2.85, 16.93], [-8.06, -4.28, 18.35], [-8.06, -1.43, 18.35], [-8.06, -5.7, 19.78], [-6.05, -5.7, 19.78], [-8.06, -1.43, 21.2], [-8.06, -4.28, 21.2], [-8.06, -2.85, 22.61], [-6.04, -2.84, 22.66], [-8.07, -4.52, 23.8], [-8.01, -1.61, 24.24], [-8.06, -5.7, 25.37], [-6.05, -5.71, 25.43], [-8.26, -3.98, 26.35], [-4.03, -4.98, 6.76], [-4.03, -5.69, 8.44], [-10.07, -5.94, 8.47], [-4.03, -1.62, 9.68], [-4.03, -4.32, 9.85], [-4.03, -2.85, 11.24], [-2.01, -2.85, 11.26], [-4.03, -4.28, 12.65], [-4.03, -1.43, 12.65], [-4.03, -5.7, 14.08], [-2.02, -5.7, 14.08], [-4.03, -1.43, 15.5], [-4.03, -4.28, 15.5], [-4.03, -2.85, 16.93], [-2.02, -2.85, 16.93], [-4.03, -4.28, 18.35], [-4.03, -1.43, 18.35], [-4.03, -5.7, 19.78], [-2.02, -5.7, 19.78], [-4.03, -1.43, 21.2], [-4.03, -4.28, 21.2], [-4.03, -2.86, 22.59], [-2.01, -2.8, 22.69], [-4.01, -4.41, 23.96], [-4.07, -1.69, 24.27], [-4.02, -5.75, 25.38], [-10.08, -5.92, 25.34], [-3.89, -4.2, 26.77], [-8.06, -10.69, 6.76], [-8.06, -11.39, 8.44], [-2.01, -0.23, 8.47], [-8.06, -7.32, 9.68], [-8.06, -10.02, 9.85], [-8.06, -8.55, 11.24], [-6.04, -8.55, 11.26], [-8.06, -9.98, 12.65], [-8.06, -7.13, 12.65], [-4.03, 0.0, 14.08], [-2.02, 0.0, 14.08], [-8.06, -7.13, 15.5], [-8.06, -9.98, 15.5], [-8.06, -8.55, 16.93], [-6.05, -8.55, 16.93], [-8.06, -9.98, 18.35], [-8.06, -7.13, 18.35], [-4.03, 0.0, 19.78], [-2.02, 0.0, 19.78], [-8.06, -7.13, 21.2], [-8.06, -9.98, 21.2], [-8.06, -8.56, 22.6], [-6.05, -8.49, 22.61], [-7.95, -10.19, 23.84], [-8.0, -7.38, 24.27], [-4.01, -0.02, 25.36], [-2.0, -0.22, 25.47], [-8.02, -9.8, 26.49], [-4.03, -10.69, 6.76], [-12.09, -11.39, 8.44], [-6.04, -0.23, 8.47], [-4.03, -7.32, 9.68], [-4.03, -10.02, 9.85], [-4.03, -8.55, 11.24], [-10.08, -8.55, 11.26], [-4.03, -9.98, 12.65], [-4.03, -7.13, 12.65], [0.0, 0.0, 14.08], [-6.05, 0.0, 14.08], [-4.03, -7.13, 15.5], [-4.03, -9.98, 15.5], [-4.03, -8.55, 16.93], [-10.08, -8.55, 16.93], [-4.03, -9.98, 18.35], [-4.03, -7.13, 18.35], [0.0, 0.0, 19.78], [-6.05, 0.0, 19.78], [-4.03, -7.13, 21.2], [-4.03, -9.98, 21.2], [-4.04, -8.57, 22.58], [-10.08, -8.54, 22.73], [-4.15, -10.2, 23.8], [-4.11, -7.36, 24.24], [-4.02, -11.33, 25.39], [-10.07, -11.36, 25.3], [-4.11, -9.54, 26.32], [-5.48, -2.52, 39.32], [-7.8, -2.52, 38.78], [-7.17, -4.15, 37.14], [-5.45, -2.52, 36.76], [-4.86, -4.15, 35.02], [-7.18, -4.15, 34.65], [-6.58, -2.52, 32.9], [-4.87, -4.15, 32.55], [-8.28, -4.15, 30.84], [-6.59, -2.53, 30.44], [-6.01, -4.14, 28.62], [-4.21, -5.69, 28.43], [-1.44, -0.89, 39.32], [-3.77, -0.89, 38.78], [-3.14, -2.52, 37.14], [-1.42, -0.89, 36.76], [-8.89, -2.52, 35.02], [-3.15, -2.52, 34.65], [-2.55, -0.89, 32.9], [-8.9, -2.51, 32.56], [-4.26, -2.53, 30.75], [-2.57, -0.89, 30.44], [-1.91, -2.46, 28.52], [-8.31, -4.15, 28.44], [-9.51, -10.67, 39.32], [-3.77, -10.67, 38.78], [-7.17, -0.89, 37.14], [-9.48, -10.67, 36.76], [-4.86, -0.89, 35.02], [-7.18, -0.89, 34.65], [-10.61, -10.66, 32.89], [-4.87, -0.9, 32.55], [-8.28, -0.89, 30.81], [-10.61, -10.66, 30.42], [-5.9, -0.9, 28.24], [-4.24, -2.56, 28.38], [-5.48, -9.04, 39.32], [-7.8, -9.04, 38.78], [-7.17, -10.67, 37.14], [-5.45, -9.04, 36.76], [-4.86, -10.67, 35.02], [-7.18, -10.67, 34.65], [-6.58, -9.04, 32.89], [-4.87, -10.67, 32.55], [-8.29, -10.66, 30.81], [-6.57, -9.04, 30.43], [-5.92, -10.72, 28.59], [-8.21, -0.92, 28.51], [-9.51, -7.41, 39.32], [-3.77, -7.41, 38.78], [-11.2, -9.04, 37.14], [-9.48, -7.41, 36.76], [-8.89, -9.04, 35.02], [-11.21, -9.04, 34.65], [-10.61, -7.41, 32.9], [-8.9, -9.03, 32.55], [-4.25, -9.04, 30.79], [-10.63, -7.41, 30.43], [-9.99, -9.01, 28.58], [-8.26, -10.64, 28.43], [-5.48, -5.78, 39.32], [-7.8, -5.78, 38.78], [-7.17, -7.41, 37.14], [-5.45, -5.78, 36.76], [-4.86, -7.41, 35.02], [-7.18, -7.41, 34.65], [-6.57, -5.78, 32.89], [-4.87, -7.41, 32.55], [-8.28, -7.41, 30.78], [-6.58, -5.78, 30.42], [-5.89, -7.33, 28.34], [-4.25, -9.04, 28.37], [-9.51, -4.15, 39.32], [-3.77, -4.15, 38.78], [-3.14, -5.78, 37.14], [-9.48, -4.15, 36.76], [-8.89, -5.78, 35.02], [-3.15, -5.78, 34.65], [-2.55, -4.15, 32.89], [-8.9, -5.79, 32.55], [-4.26, -5.77, 30.79], [-2.53, -4.15, 30.44], [-9.95, -5.87, 28.49], [-8.22, -7.44, 28.47]], "relaxed_positions_A": [[-8.06, -4.98, 6.76], [-8.06, -5.69, 8.44], [-6.04, -5.94, 8.47], [-8.06, -1.62, 9.68], [-8.06, -4.32, 9.85], [-8.06, -2.85, 11.24], [-6.04, -2.85, 11.26], [-8.06, -4.28, 12.65], [-8.06, -1.43, 12.65], [-8.06, -5.7, 14.08], [-6.05, -5.7, 14.08], [-8.06, -1.43, 15.5], [-8.06, -4.28, 15.5], [-8.06, -2.85, 16.93], [-6.05, -2.85, 16.93], [-8.06, -4.28, 18.35], [-8.06, -1.43, 18.35], [-8.06, -5.7, 19.78], [-6.05, -5.7, 19.78], [-8.06, -1.43, 21.2], [-8.06, -4.28, 21.2], [-8.04, -2.84, 22.66], [-6.03, -2.83, 22.63], [-8.02, -4.51, 23.8], [-8.01, -1.56, 24.23], [-8.02, -5.7, 25.41], [-6.01, -5.72, 25.4], [-8.28, -3.94, 26.28], [-4.03, -4.98, 6.76], [-4.03, -5.69, 8.44], [-10.07, -5.94, 8.47], [-4.03, -1.62, 9.68], [-4.03, -4.32, 9.85], [-4.03, -2.85, 11.24], [-2.01, -2.85, 11.26], [-4.03, -4.28, 12.65], [-4.03, -1.43, 12.65], [-4.03, -5.7, 14.08], [-2.02, -5.7, 14.08], [-4.03, -1.43, 15.5], [-4.03, -4.28, 15.5], [-4.03, -2.85, 16.93], [-2.02, -2.85, 16.93], [-4.03, -4.28, 18.35], [-4.03, -1.43, 18.35], [-4.03, -5.7, 19.78], [-2.02, -5.7, 19.78], [-4.03, -1.43, 21.2], [-4.03, -4.28, 21.2], [-4.01, -2.87, 22.62], [-2.0, -2.8, 22.65], [-3.97, -4.43, 23.92], [-4.03, -1.68, 24.24], [-3.97, -5.76, 25.39], [-10.03, -5.92, 25.32], [-3.97, -4.21, 26.7], [-8.06, -10.69, 6.76], [-8.06, -11.39, 8.44], [-2.01, -0.23, 8.47], [-8.06, -7.32, 9.68], [-8.06, -10.02, 9.85], [-8.06, -8.55, 11.24], [-6.04, -8.55, 11.26], [-8.06, -9.98, 12.65], [-8.06, -7.13, 12.65], [-4.03, 0.0, 14.08], [-2.02, 0.0, 14.08], [-8.06, -7.13, 15.5], [-8.06, -9.98, 15.5], [-8.06, -8.55, 16.93], [-6.05, -8.55, 16.93], [-8.06, -9.98, 18.35], [-8.06, -7.13, 18.35], [-4.03, 0.0, 19.78], [-2.02, 0.0, 19.78], [-8.06, -7.13, 21.2], [-8.06, -9.98, 21.2], [-8.04, -8.56, 22.63], [-6.04, -8.51, 22.58], [-7.95, -10.2, 23.81], [-7.98, -7.35, 24.24], [-3.97, -0.02, 25.37], [-1.96, -0.14, 25.43], [-8.07, -9.78, 26.42], [-4.03, -10.69, 6.76], [-12.09, -11.39, 8.44], [-6.04, -0.23, 8.47], [-4.03, -7.32, 9.68], [-4.03, -10.02, 9.85], [-4.03, -8.55, 11.24], [-10.08, -8.55, 11.26], [-4.03, -9.98, 12.65], [-4.03, -7.13, 12.65], [0.0, 0.0, 14.08], [-6.05, 0.0, 14.08], [-4.03, -7.13, 15.5], [-4.03, -9.98, 15.5], [-4.03, -8.55, 16.93], [-10.08, -8.55, 16.93], [-4.03, -9.98, 18.35], [-4.03, -7.13, 18.35], [0.0, 0.0, 19.78], [-6.05, 0.0, 19.78], [-4.03, -7.13, 21.2], [-4.03, -9.98, 21.2], [-4.02, -8.58, 22.61], [-10.06, -8.52, 22.67], [-4.05, -10.2, 23.79], [-4.08, -7.34, 24.19], [-3.97, -11.29, 25.46], [-10.03, -11.4, 25.32], [-4.11, -9.41, 26.23], [-5.5, -2.45, 39.33], [-7.83, -2.45, 38.79], [-7.2, -4.08, 37.15], [-5.48, -2.45, 36.77], [-4.88, -4.08, 35.03], [-7.2, -4.08, 34.66], [-6.62, -2.45, 32.91], [-4.91, -4.08, 32.55], [-8.33, -4.08, 30.83], [-6.66, -2.43, 30.44], [-6.04, -4.08, 28.68], [-4.28, -5.63, 28.44], [-1.47, -0.82, 39.33], [-3.79, -0.82, 38.79], [-3.16, -2.45, 37.15], [-1.44, -0.82, 36.77], [-8.92, -2.45, 35.03], [-3.17, -2.45, 34.66], [-2.6, -0.82, 32.91], [-8.94, -2.44, 32.56], [-4.33, -2.46, 30.78], [-2.63, -0.84, 30.44], [-1.98, -2.45, 28.57], [-8.36, -4.09, 28.38], [-9.53, -10.59, 39.33], [-3.79, -10.59, 38.79], [-7.2, -0.82, 37.15], [-9.51, -10.59, 36.77], [-4.88, -0.82, 35.03], [-7.2, -0.82, 34.66], [-10.65, -10.59, 32.9], [-4.92, -0.82, 32.54], [-8.37, -0.81, 30.82], [-10.68, -10.61, 30.42], [-5.98, -0.79, 28.41], [-4.33, -2.47, 28.39], [-5.5, -8.96, 39.33], [-7.83, -8.96, 38.79], [-7.2, -10.59, 37.15], [-5.48, -8.96, 36.77], [-4.88, -10.59, 35.03], [-7.2, -10.59, 34.66], [-6.62, -8.97, 32.9], [-4.91, -10.6, 32.55], [-8.34, -10.58, 30.82], [-6.64, -8.95, 30.42], [-5.97, -10.64, 28.64], [-8.32, -0.86, 28.49], [-9.53, -7.34, 39.33], [-3.79, -7.33, 38.79], [-11.23, -8.96, 37.15], [-9.51, -7.34, 36.77], [-8.92, -8.96, 35.03], [-11.23, -8.96, 34.66], [-10.66, -7.34, 32.91], [-8.94, -8.96, 32.55], [-4.32, -8.97, 30.78], [-10.7, -7.34, 30.43], [-10.02, -8.94, 28.64], [-8.31, -10.56, 28.41], [-5.5, -5.71, 39.33], [-7.83, -5.71, 38.79], [-7.2, -7.33, 37.15], [-5.48, -5.71, 36.77], [-4.88, -7.33, 35.03], [-7.2, -7.34, 34.66], [-6.62, -5.71, 32.91], [-4.92, -7.34, 32.54], [-8.36, -7.34, 30.81], [-6.65, -5.73, 30.43], [-5.94, -7.29, 28.37], [-4.3, -9.0, 28.31], [-9.53, -4.08, 39.33], [-3.79, -4.08, 38.79], [-3.16, -5.71, 37.15], [-9.51, -4.08, 36.77], [-8.92, -5.71, 35.03], [-3.17, -5.71, 34.66], [-2.59, -4.08, 32.9], [-8.95, -5.71, 32.55], [-4.32, -5.7, 30.82], [-2.6, -4.08, 30.44], [-9.99, -5.76, 28.55], [-8.29, -7.36, 28.47]], "largest_force_eV_per_A": 0.059}, "notes_on_the_results": {"warnings": ["ScF₃'s bare levels, and so the dipole, are those of its partly filled plane, and may be far from a real surface's. So may the line-up, where the crystals hardly bond."]}, "run_times": ["structure search with the learned potential PET-MAD and D3 (196 atoms): 223 s on 16 vCPUs (Intel Xeon).", "r²SCAN+rVV10 potentials and edges of a bulk crystal in our DFT code (4 atoms): 6 s on 16 vCPUs (AMD EPYC).", "HSE06 band edges of a bulk crystal in our DFT code (4 atoms): 5 s on 16 vCPUs (AMD EPYC).", "r²SCAN+rVV10 relaxation of a slab in our DFT code, 3 runs (84 to 196 atoms): 98 to 1,085 s each on 16 vCPUs (AMD EPYC, Intel Xeon).", "r²SCAN+rVV10 single point of a slab in our DFT code (196 atoms): 215 s on 60 vCPUs (AMD EPYC).", "r²SCAN+rVV10 single point of a slab in our DFT code, 2 runs (84 to 112 atoms): 70 to 204 s each on 16 vCPUs (AMD EPYC)."]}